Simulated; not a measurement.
{"formula": "Fr2AgCl4", "space_group": "P4/mmm", "property": "relaxed structure and formation energy", "method": {"name": "r²SCAN+rVV10", "program": "dft", "known_error": "On compounds with a large volume per atom in our tests, it missed measured formation enthalpies by 0.06 eV per atom and volumes by 1.7% on average."}, "notes": ["A learned potential took the relaxation's first steps, and DFT finished it. No distortion of lower symmetry was looked for, except any that an order of spins or orbitals brings, so the crystal may be unstable against one.", "The values with spin–orbit coupling rest on a further run, with no atom moved and the spins started along c. All the others leave it out.", "The hull is built from a list of measured and predicted phases of these elements, in the same method. Most of those were relaxed by a learned potential and then loosely by DFT, which in a few left the potential's cell as it was.", "The formation energy is relative to bcc Fr (a calculated form, as the solid has never been made), fcc Ag and Cl₂ molecules.", "Nearly all the compounds of Fr from which the hull is built are copies of like elements' compounds, so a missing competing phase is likelier than usual.", "Francium has no stable isotope, so this crystal is radioactive.", "Its gap is called direct or indirect in the zone of the magnetic cell, which is twice as large as the crystal's primitive cell and folds its bands.", "Without a U, the gap in r²SCAN+rVV10 of a compound with moments on an open d shell can be several times too narrow.", "r²SCAN+rVV10 can choose the wrong magnetic order, or give one to a crystal that really has none."], "values": {"formation_energy_eV_per_atom": -1.555, "energy_above_hull_meV_per_atom": 81, "band_gap_eV": 0.74, "gap_is_direct": false, "least_direct_gap_eV": 0.76, "density_g_per_cm3": 4.2, "volume_Å3_per_atom": 39.29, "magnetic_order": "antiferromagnetic", "kind_of_order_is_decided_in_this_method": true, "net_moment_μB_per_formula_unit": 0.0, "formation_energy_with_spin_orbit_eV_per_atom": -1.554, "band_gap_with_spin_orbit_eV": 0.74, "dimensions_of_bonding": 3, "is_polar": false, "nearest_neighbours_Å": {"Ag–Cl": 2.44, "Fr–Cl": 3.58}, "neighbours": {"Fr": "8 Cl at 3.58 Å [distorted FrCl₈ cube]", "Ag": "4 Cl at 2.44 Å [AgCl₄ square]", "Cl": "1 Ag at 2.44 Å and 4 Fr at 3.58 Å"}, "lowest_mixture_of_other_formulas": [{"formula": "FrAgCl3", "space_group": "I4/mmm", "share_of_atoms": 0.714, "formation_energy_eV_per_atom": -1.383, "structure_is_by_analogy": true}, {"formula": "FrCl", "space_group": "Pm-3m", "share_of_atoms": 0.286, "formation_energy_eV_per_atom": -2.266, "structure_is_by_analogy": true}], "energy_above_that_mixture_meV_per_atom": 81}, "structure": {"cell": {"a": 7.764, "c": 4.562}, "sites": [["Fr", "2e", 0, 0.5, 0.5], ["Ag", "1a", 0, 0, 0], ["Cl", "4j", 0.2225, 0.2225, 0]], "relaxed_in": "r²SCAN+rVV10", "before_relaxation": {"source": "a guess, made by putting other elements into another crystal's structure, with its cell estimated from like compounds, by learned potentials and a fit to DFT's volumes", "space_group": "P4/mmm", "cell": {"a": 7.84, "c": 4.599}, "sites": [["Fr", "2e", 0, 0.5, 0.5], ["Ag", "1a", 0, 0, 0], ["Cl", "4j", 0.2244, 0.2244, 0]]}}, "notes_on_the_results": {"notes": ["Another structure of this formula, one built by analogy with a form of Cs₂CuCl₄, in space group Pnma, lies 17 meV per atom above the crystal.", "The relaxed crystal is itself among the listed phases, one built by analogy with a form of Cs₂AgCl₄."]}, "run_times": {"relaxation_and_ground_state": ["The learned potential PET-MAD, first guess at the structure, which DFT may not use (7 atoms): 14 s on 4 vCPUs (AMD EPYC).", "r²SCAN+rVV10 single point, 12 runs: from 18 s (7 atoms, 48 k-points, light settings) to 84 s (14 atoms, 32 k-points, spin-polarised, light settings) on 4 vCPUs (Intel Xeon), summing to 9.8 min.", "r²SCAN+rVV10 relaxation, 3 runs (spin-polarised): from 37 s (7 atoms, 128 k-points, 2 steps) to 2.4 min (14 atoms, 4×4×4 k-mesh, 4 steps) on 16 vCPUs (Intel Xeon), summing to 4.1 min.", "r²SCAN+rVV10 single point with band energies, 3 runs (14 atoms, spin-polarised): from 33 s (4×4×4 k-mesh, bands at 35 k-points) to 86 s (4×4×4 k-mesh, bands at 32 k-points) on 16 vCPUs, summing to 2.5 min.", "r²SCAN+rVV10+SOC single point with band energies (14 atoms, 3×3×3 k-mesh, bands at 10 k-points): 4.3 min on 16 vCPUs (Intel Xeon).", "Together these used 3.6 vCPU-hours."]}}